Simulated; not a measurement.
{"property": "how strain changes a point defect's energies", "host": "polar Hf0.5Zr0.5O2 with its cations ordered", "formula": "HfZrO4", "defect": "C on a site of O paired with Sr on a site of Hf", "symbol": "C_O–Sr_Hf", "method": "Plane-wave PAW DFT, in a supercell of 144 sites with one k-point away from Γ, Gaussian smearing of 0.01 eV and no symmetry, at 0 K and without vibrations, dispersion or spin–orbit coupling. Each charge starts from its own lowest site, structure and spin, which a search of many sites, rebonded shapes and random moves had found in r²SCAN and HSE06, without strain and with an older build. HSE06 relaxed the atoms to 0.005 eV/Å without strain, and to 0.01 at each strain of the series. DD-r²SCAN and r²SCAN each moved the atoms again, without strain. Each method has its own lattice and elastic constants, and its cutoff's middle is 510 eV in HSE06, 570 eV in DD-r²SCAN and 570 eV in r²SCAN. DD-r²SCAN is a dielectric-dependent global hybrid on r²SCAN, whose 20.5% of exact exchange is the inverse of r²SCAN's optical permittivity. Each relaxed cell was searched for lower electronic states, with an open shell's net spin held. A strained one starts from the unstrained structure and magnetic order, so another form may come lower under strain. Dipoles come from the stress less the perfect supercell's, averaged over the defect's own symmetry. Charged formation energies have Kumagai and Oba's correction, with r²SCAN's static permittivity and its slope in the strain. Their dipoles take the band edge's own slope, in place of the program's estimated offset.", "known_error": "Against measurements, and as a share of their mean size, HSE06 missed the volumes of 12 dopants in Si, Ge, GaAs and diamond by 20% on average, the pressure shifts of 16 levels in Si, Ge, GaAs and InP by 19%, and the traceless dipoles of 6 defects in Si and diamond by 26%, with every clear sign right. Most of those levels' shifts are largely the band's own. No other host was checked, and so no oxide or nitride.", "definitions": "Strain and stress are positive in tension. The conventional cell's a lies along x and its b in the plane of x and y, and tensors are listed as xx, yy, zz, yz, xz and xy. The elastic dipole is minus the formation energy's slope in the strain, with the atoms' chemical potentials fixed. The relaxation volume is that energy's slope in the pressure, where 1 Å³ is 6.24 meV/GPa. It's the crystal's change of volume at a fixed number of sites. An atom's listed neighbours are only its nearest, and may leave out bonds that are over about a tenth longer. A charged defect's values depend on where its electrons go, and have the Fermi level tied to the valence band's top unless they name the conduction band. Where a strain splits either edge, dipoles and slopes take its mean, while the series takes the highest valence state and the lowest conduction one. Under biaxial strain the crystal is a film on the named plane with a free face, and under uniaxial stress a bar along the named direction with free sides, both by linear elasticity. The values hold only for the printed form and its copies under the host's symmetry. Any form on an unlike site or along an unlike bond wasn't strained, though it can lie close in energy and have slopes of the other sign.", "notes": ["By the search it can also take the charge -4, -3, +2 and +4, at which it wasn't strained.", "All the methods share a supercell and k-point that needn't have the host's symmetry. Where an unpaired electron has nearly equal orbitals to choose from, that can pick one or turn the dipole."], "host_crystal": {"space_group": "Pc", "a_b_c_Å": {"HSE06": [5.256, 5.046, 5.072], "DD-r²SCAN": [5.242, 5.034, 5.059], "r²SCAN": [5.265, 5.051, 5.078]}, "β_in_HSE06_degrees": 90.2, "volume_per_atom_Å3": {"HSE06": 11.21, "DD-r²SCAN": 11.13, "r²SCAN": 11.25}, "bulk_modulus_GPa": {"HSE06": 215, "DD-r²SCAN": 227, "r²SCAN": 214}, "elastic_constants_in_HSE06_GPa": {"C11": 370, "C12": 141, "C13": 105, "C22": 415, "C23": 132, "C25": 3, "C33": 406, "C35": 3, "C44": 95, "C46": -2, "C55": 88, "C66": 130}, "band_gap_eV": {"HSE06": 5.63, "DD-r²SCAN": 6.36, "r²SCAN": 4.47}, "gap_under_pressure_meV_per_GPa": {"HSE06": 10.9, "DD-r²SCAN": 13.5, "r²SCAN": 13.0}, "dipole_to_add_per_unit_charge_for_the_conduction_band_in_HSE06_eV": [-0.3, 3.6, 4.3, 0.0, 0.6, 0.0]}, "states": [{"charge": 0, "net_spin_μB": 0, "structure_in_HSE06": {"point_group_within_0.1_Å": "1", "in_words": "One Sr has 6 O at 2.25 to 2.50 Å, and lies 0.16 Å from a site of Hf, which in the perfect crystal has 7 neighbours at a mean 2.15 Å. One C lies between the sites, with 2 O at 1.48 to 1.49 Å and 2 Zr at 2.11 to 2.25 Å. A site of O, which in the perfect crystal has 3 neighbours at a mean 2.10 Å, is empty, with 1 Sr at 2.01 Å, 1 Zr at 2.20 Å and 1 Zr at 2.44 Å from its middle. The host's other largest moves are O by 0.53 Å, Zr by 0.42 Å and O by 0.35 Å.", "nearest_atoms_Å": ["Sr -0.66 -0.74 -1.41", "C 0.75 0.59 1.10", "O 1.11 0.32 2.51", "O 2.05 0.81 0.43", "Zr 1.80 -1.23 0.99", "Zr -1.00 2.00 1.07", "O -1.57 1.07 -2.40", "O -2.11 -1.97 -0.11", "O 1.25 0.29 -2.38", "O 0.66 -2.39 -0.21", "O -2.28 -1.95 -2.83", "O 0.61 -2.33 -2.86"]}, "Bader_charges_and_volumes_in_HSE06": "Sr +1.60 e and 14.6 Å³; C -0.04 e and 10.3 Å³; the perfect host's Hf +2.78 e and 9.7 Å³; the perfect host's O -1.38 e and 11.9 Å³; the perfect host's Zr +2.74 e and 9.8 Å³", "elastic_dipole_eV": {"HSE06": [17.2, 34.7, 23.5, -2.5, 3.2, -3.1], "DD-r²SCAN": [18.1, 35.9, 24.4, -2.7, 3.2, -3.6], "r²SCAN": [17.5, 34.7, 23.8, -2.7, 3.0, -3.3]}, "relaxation_volume_Å3": {"HSE06": 18.0, "DD-r²SCAN": 18.0, "r²SCAN": 18.4}, "slopes_of_the_formation_energy": {"meV_per_%_of_biaxial_strain": {"(0 0 1)": {"HSE06": -381, "DD-r²SCAN": -393, "r²SCAN": -378}}, "meV_per_%_of_strain_under_uniaxial_stress": {"[1 0 0]": {"HSE06": -33, "DD-r²SCAN": -30, "r²SCAN": -31}}}}, {"charge": -1, "net_spin_μB": 1, "structure_in_HSE06": {"point_group_within_0.04_Å": "1", "in_words": "One Sr has 6 O at 2.35 to 2.57 Å and 1 C at 2.60 Å, and lies 0.30 Å from a site of Hf, which in the perfect crystal has 7 neighbours at a mean 2.15 Å. One C has 1 O at 1.44 Å, 1 Zr at 2.16 Å and 1 Hf at 2.17 Å, and lies 0.89 Å from a site of O, which in the perfect crystal has 3 neighbours at a mean 2.11 Å. The host's other largest moves are Hf by 0.55 Å, O by 0.33 Å and O by 0.31 Å. The largest moments, in μB, are 0.55 on C and 0.10 on O.", "nearest_atoms_Å": ["Sr 0.49 -1.14 0.36", "C -0.49 1.14 -0.38", "O -0.84 2.46 -0.83", "Hf -2.35 1.10 0.73", "Zr 0.41 1.33 -2.34", "O -0.89 -2.46 1.75", "O 2.52 -0.26 -0.48", "O 1.22 -0.32 2.52", "O -1.05 -2.50 -0.97", "O 1.82 -2.85 -0.94", "O 1.91 -2.78 1.74", "O -3.92 -0.21 2.00"]}, "Bader_charges_and_volumes_in_HSE06": "Sr +1.59 e and 14.7 Å³; C -0.57 e and 12.3 Å³", "elastic_dipole_eV": {"HSE06": [18.5, 21.4, 28.3, 1.9, -2.6, 2.9], "DD-r²SCAN": [20.0, 22.1, 28.9, 2.0, -3.0, 2.9], "r²SCAN": [19.2, 21.2, 27.8, 1.8, -2.9, 2.8]}, "relaxation_volume_Å3": {"HSE06": 16.9, "DD-r²SCAN": 16.8, "r²SCAN": 17.1}, "relaxation_volume_with_the_Fermi_level_at_the_conduction_band_Å3": {"HSE06": 15.2, "DD-r²SCAN": 14.7, "r²SCAN": 15.0}, "slopes_of_the_formation_energy": {"meV_per_%_of_biaxial_strain": {"(0 0 1)": {"HSE06": -234, "DD-r²SCAN": -247, "r²SCAN": -237}}, "meV_per_%_of_strain_under_uniaxial_stress": {"[1 0 0]": {"HSE06": -77, "DD-r²SCAN": -82, "r²SCAN": -80}}}}, {"charge": -2, "net_spin_μB": 0, "structure_in_HSE06": {"point_group_within_0.1_Å": "1", "in_words": "One Sr has 6 O at 2.31 to 2.49 Å and 1 C at 2.54 Å, and lies 0.25 Å from a site of Hf, which in the perfect crystal has 7 neighbours at a mean 2.15 Å. One C has 1 O at 1.55 Å, 1 Zr at 2.09 Å, 1 Hf at 2.11 Å and 1 Zr at 2.32 Å, and lies 0.74 Å from a site of O, which in the perfect crystal has 4 neighbours at a mean 2.19 Å. The host's other largest moves are O by 0.40 Å and O by 0.32 Å.", "nearest_atoms_Å": ["C -0.73 -0.81 0.65", "Sr 0.72 0.82 -0.65", "O -1.25 -2.20 1.08", "Zr 0.78 -1.58 1.88", "Hf -1.85 -1.50 -0.99", "O -0.08 2.73 -1.68", "Zr -2.08 0.76 1.70", "O 1.48 1.87 1.38", "O -0.82 -0.25 -2.22", "O 2.29 -0.57 0.61", "O 2.05 -0.64 -2.15", "O 2.68 1.98 -1.67"]}, "Bader_charges_and_volumes_in_HSE06": "Sr +1.58 e and 14.3 Å³; C -1.01 e and 12.0 Å³", "elastic_dipole_eV": {"HSE06": [18.6, 21.9, 32.9, 1.2, 5.4, -1.6], "DD-r²SCAN": [20.1, 23.2, 34.2, 1.3, 5.5, -1.6], "r²SCAN": [19.0, 22.0, 32.9, 1.1, 5.3, -1.6]}, "relaxation_volume_Å3": {"HSE06": 18.1, "DD-r²SCAN": 18.3, "r²SCAN": 18.4}, "relaxation_volume_with_the_Fermi_level_at_the_conduction_band_Å3": {"HSE06": 14.6, "DD-r²SCAN": 14.0, "r²SCAN": 14.3}, "slopes_of_the_formation_energy": {"meV_per_%_of_biaxial_strain": {"(0 0 1)": {"HSE06": -212, "DD-r²SCAN": -227, "r²SCAN": -212}}, "meV_per_%_of_strain_under_uniaxial_stress": {"[1 0 0]": {"HSE06": -69, "DD-r²SCAN": -72, "r²SCAN": -68}}}}], "levels": [{"transition": "(0/-1)", "notes": ["These charges' lowest forms are different centres, on unlike sites, along unlike axes or with their parts exchanged. So this level and its shifts hold only if the defect can move from one to the other."], "above_the_valence_band_eV": {"HSE06": 3.41, "DD-r²SCAN": 3.54, "r²SCAN": 2.38}, "growth_of_its_distance_from_the_valence_band_meV_per_GPa": {"HSE06": -7, "DD-r²SCAN": -7, "r²SCAN": -8}, "growth_of_its_distance_from_the_conduction_band_meV_per_GPa": {"HSE06": 18, "DD-r²SCAN": 21, "r²SCAN": 21}}, {"transition": "(-1/-2)", "notes": ["These charges' lowest forms are different centres, on unlike sites, along unlike axes or with their parts exchanged. So this level and its shifts hold only if the defect can move from one to the other."], "above_the_valence_band_eV": {"HSE06": 3.51, "DD-r²SCAN": 3.98, "r²SCAN": 2.71}, "growth_of_its_distance_from_the_valence_band_meV_per_GPa": {"HSE06": 7, "DD-r²SCAN": 9, "r²SCAN": 9}, "growth_of_its_distance_from_the_conduction_band_meV_per_GPa": {"HSE06": 4, "DD-r²SCAN": 4, "r²SCAN": 4}}], "agreement_of_the_methods": "Each of the defect's volumes and slopes has 3 methods. Of the 15 that aren't close to zero, they agree on every sign, and their range is a median 6% of the largest size. They agree on the order of the charges' volumes.", "series_in_HSE06": {"hydrostatic_pressure": {"volume_change_%": [-1.5, 0.0, 1.5], "pressure_GPa": [3.38, 0.0, -3.06], "band_gap_eV": [5.668, 5.627, 5.598], "charge_0": {"change_in_formation_energy_meV": [367, 0, -357], "mean_distance_from_Sr_to_its_6_nearest_O_Å": [2.373, 2.39, 2.406], "mean_distance_from_C_to_its_2_nearest_O_Å": [1.482, 1.483, 1.484]}, "charge_-1": {"change_in_formation_energy_meV": [345, 0, -335], "mean_distance_from_Sr_to_its_6_nearest_O_Å": [2.43, 2.447, 2.463], "mean_distance_from_C_to_its_1_nearest_O_Å": [1.442, 1.442, 1.443]}, "charge_-2": {"change_in_formation_energy_meV": [373, 0, -354], "mean_distance_from_Sr_to_its_6_nearest_O_Å": [2.414, 2.429, 2.445], "mean_distance_from_C_to_its_1_nearest_O_Å": [1.544, 1.549, 1.553]}, "(0/-1)_between_different_centres_above_the_valence_band_eV": [3.389, 3.41, 3.433], "(-1/-2)_between_different_centres_above_the_valence_band_eV": [3.535, 3.507, 3.488]}, "biaxial_strain_on_(0 0 1)": {"strain_%": [-2.0, -1.0, 0.0, 1.0, 2.0], "stress_GPa": [-10.21, -4.89, 0.0, 4.36, 8.01], "volume_change_per_unit_strain": 1.42, "band_gap_eV": [5.648, 5.638, 5.627, 5.625, 5.643], "rise_of_the_valence_top_beyond_its_mean_slope_meV": [0, -1, 0, -4, -19], "charge_0": {"change_in_formation_energy_meV": [736, 376, 0, -382, -756], "mean_distance_from_Sr_to_its_6_nearest_O_Å": [2.36, 2.374, 2.39, 2.406, 2.424], "mean_distance_from_C_to_its_2_nearest_O_Å": [1.48, 1.482, 1.483, 1.483, 1.483]}, "charge_-1": {"change_in_formation_energy_meV": [454, 234, 0, -230, -438], "mean_distance_from_Sr_to_its_6_nearest_O_Å": [2.418, 2.432, 2.447, 2.463, 2.479], "mean_distance_from_C_to_its_1_nearest_O_Å": [1.439, 1.441, 1.442, 1.443, 1.442]}, "charge_-2": {"change_in_formation_energy_meV": [402, 210, 0, -207, -388], "mean_distance_from_Sr_to_its_6_nearest_O_Å": [2.407, 2.417, 2.429, 2.443, 2.457], "mean_distance_from_C_to_its_1_nearest_O_Å": [1.53, 1.539, 1.549, 1.557, 1.565]}, "(0/-1)_between_different_centres_above_the_valence_band_eV": [3.128, 3.268, 3.41, 3.562, 3.728], "(-1/-2)_between_different_centres_above_the_valence_band_eV": [3.456, 3.484, 3.507, 3.53, 3.557], "notes": ["At +1% and +2%, the two levels of the charge -1 are in reverse order, so these forms give it no stable range there, though another of its centres might."]}, "uniaxial_stress_along_[1 0 0]": {"strain_%": [-1.0, 0.0, 1.0], "stress_GPa": [-3.24, 0.0, 2.98], "volume_change_per_unit_strain": 0.55, "band_gap_eV": [5.607, 5.627, 5.648], "charge_0": {"change_in_formation_energy_meV": [32, 0, -33], "mean_distance_from_Sr_to_its_6_nearest_O_Å": [2.385, 2.39, 2.394], "mean_distance_from_C_to_its_2_nearest_O_Å": [1.483, 1.483, 1.483]}, "charge_-1": {"change_in_formation_energy_meV": [77, 0, -76], "mean_distance_from_Sr_to_its_6_nearest_O_Å": [2.443, 2.447, 2.451], "mean_distance_from_C_to_its_1_nearest_O_Å": [1.442, 1.442, 1.442]}, "charge_-2": {"change_in_formation_energy_meV": [70, 0, -68], "mean_distance_from_Sr_to_its_6_nearest_O_Å": [2.425, 2.429, 2.434], "mean_distance_from_C_to_its_1_nearest_O_Å": [1.548, 1.549, 1.549]}, "(0/-1)_between_different_centres_above_the_valence_band_eV": [3.456, 3.41, 3.367], "(-1/-2)_between_different_centres_above_the_valence_band_eV": [3.5, 3.507, 3.516]}}, "run_times": ["HSE06 relaxation and search for lower states of the perfect supercell, in the DFT code (144 atoms): 38 s on one H100.", "HSE06 relaxation and search for lower states, in the DFT code, 3 runs (144 atoms): 41 to 57 s each on one H100.", "HSE06 relaxations and searches for lower states under strain of the perfect supercell, in the DFT code, 2 runs (144 atoms): 71 to 140 s each on one H200.", "HSE06 relaxations and searches for lower states under strain of the perfect supercell, in the DFT code (144 atoms): 72 s on one H100.", "HSE06 relaxations and searches for lower states under strain, in the DFT code, 3 runs (144 atoms): 260 to 350 s each on one H100.", "DD-r²SCAN relaxation and search for lower states of the perfect supercell, in the DFT code (144 atoms): 51 s on one H100.", "DD-r²SCAN relaxation and search for lower states, in the DFT code, 3 runs (144 atoms): 51 to 54 s each on one H100.", "r²SCAN relaxation and search for lower states of the perfect supercell, in the DFT code (144 atoms): 185 s on 8 vCPUs (AMD EPYC).", "r²SCAN relaxation and search for lower states, in the DFT code, 3 runs (144 atoms): 348 to 453 s each on 8 vCPUs (AMD EPYC 9755)."]}